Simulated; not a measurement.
{"reaction": "AlH(CH3)2 + CH3CH(CH3)OH → Al(CH3CH(CH3)O)(CH3)2 + H2", "what": "Protolysis in the gas: the CH3CH(CH3)O of CH3CH(CH3)OH takes the place of H on Al, and that leaves with its H.", "abbreviations": {"CH3CH(CH3)O": "isopropoxide"}, "about": "One reaction of two uncharged molecules in the gas. The first is a precursor for atomic layer or chemical vapour deposition, a fragment of one or the product of its earlier exchanges, and the other a co-reactant, etchant, by-product or radical that it may meet. Such reactions run where doses overlap, and are only analogues of those on a surface. The reaction was listed by rule, so the same pair may react faster in another way, and its molecules may never have been made. Each is taken as a monomer, though some, such as BH3 and many of Al's, dimerise. Formulas show which atoms are joined, and no multiple bonds.", "method": {"program": "PySCF 2.15.1, in Gaussian basis sets with density fitting. Elements beyond Kr have scalar-relativistic core potentials, and lighter ones no relativity.", "search": "The learned potential OrbMol-v2 searched each molecule's shapes, conformers and spins. It sought the path from random guesses with the bonds half made, and by drawing the free molecules together, and followed each saddle down on both sides. Isomers of one complex are taken to interconvert freely.", "structures": "The lowest few forms of each molecule and the lowest path's saddles were relaxed in ωB97X-D3(BJ), in def2-TZVP with def2-SVP on C and H. So were that path's intermediates, and the reactants' complex and the deepest one where the potential binds them by over 34 kJ/mol, in one whole spin. That functional also gave the harmonic vibrations (by finite differences), the dipoles, the Mayer bond orders and the Hirshfeld charges, whose free atoms are spherical, spin-restricted Hartree–Fock ones.", "energies": "Single points on those structures in def2-TZVPD, with no counterpoise correction. ωB97M-V is the main method, and each molecule has the spin that is lowest in it. Open shells are unrestricted, and so is a singlet saddle, pair's complex or molecule with a partly filled d shell, where ωB97X-D3(BJ) finds that lower. Those states were tested for stability only in that functional, from which the others start. The d⁰ molecules of Cr, Ru and Os were tested too, unless a doubt says otherwise, but are taken as open shells only where all four functionals prefer that by 8 kJ/mol or more, since exact exchange favours it. Other singlet molecules are restricted and untested. r²SCAN has no exact exchange, and usually puts barriers too low. Spin–orbit coupling is left out, but for the levels of free O, OH and halogen atoms, which are from separate first-order PBE0 runs in our DFT code.", "CCSD(T)": "On restricted Hartree–Fock orbitals with a frozen core, in def2-TZVPP, plus MP2's change on going to def2-QZVPP. It isn't extrapolated to a complete basis. Transition metals' outer s and p shells, and the d shells of Ga to Br and In to I, are correlated in these valence bases with no counterpoise correction, which overbinds their saddles and complexes (by up to 26 kJ/mol, or 39%, in a few tests in MP2).", "thermal_terms": "Ideal gases at 1 bar, of rigid rotors with unscaled harmonic vibrations, each in one conformer. The entropy of modes under about 100 cm⁻¹ is damped by Grimme's formula. All the methods share these terms.", "rates": "Transition-state theory from the free reactants over each saddle, with Eckart's tunnelling. That is in series with their meeting, as hard spheres 5 Å across, and with the products' parting, by detailed balance with such a meeting (or for a single product, with its falling apart at kT/h). They're forward rates, in the limit of high pressure, with any complex in a steady state. An error of 10 kJ/mol changes one eightfold at 300 °C. The shared entropies' error can be tenfold too, and isn't in the spread."}, "known_errors": ["Against measurements on small molecules, ωB97M-V missed three of our five marks. Its reaction enthalpies are off by 7 kJ/mol on average (8%) in 27 cases with no transition metal, which passed, and by 20 (24%) in 14 with one, which missed. Its 16 rates of abstraction are off threefold on average, which passed. Its 12 other rates are off twentyfold, and their changes between like cases by 106%, which missed. The worst are its only two of transition metals: Ti(NMe2)4 with NH3 is ten million times too slow, for no known reason, and Fe(CO)4 with H2, which changes spin, 20,000 times too fast. Its 20 activation energies are off by 7 kJ/mol (42%), which missed. In that order CCSD(T), which lacks that Ti case, is off by 6%, 16%, elevenfold, eightfold and 21%. Four more cases have no calculated rate. Nearly all the rates are of silanes and germanes, and none is of Mo, W, Ru, Rh or Ir, nor of an exchange between centres, a silylation, an addition to an oxo or a transfer of O.", "In 47 random cases with a rate, most of them small, a separate search from other random starts gave one over ten times higher in 1 (2%), by 300,000 times, and over ten times lower in 2.", "DFT refines only the potential's lowest saddle for a stage, unless that fails. "], "molecules": {"AlH(CH3)2": {"spin": "singlet", "reacting_bonds": ["Al–H 1.59 Å, order 0.94"], "charges_e": ["Al +0.55"], "dipole_D": 0.75, "symmetry_number": 2}, "CH3CH(CH3)OH": {"spin": "singlet", "reacting_bonds": ["H–O 0.96 Å, order 0.98"], "dipole_D": 1.7, "symmetry_number": 1}, "Al(CH3CH(CH3)O)(CH3)2": {"spin": "singlet", "reacting_bonds": ["Al–O 1.70 Å, order 1.14"], "charges_e": ["Al +0.61"], "dipole_D": 0.99, "symmetry_number": 1}, "H2": {"spin": "singlet", "reacting_bonds": ["H–H 0.76 Å, order 1.00"], "dipole_D": 0.0, "symmetry_number": 2}}, "reaction_enthalpy_at_298_K_kJ_mol": {"ωB97M-V": -133.2, "PW6B95-D3(BJ)": -133.4, "PBE0-D3(BJ)": -126.7, "r²SCAN-D4": -140.2, "CCSD(T)": -135.4, "range": "13.5 kJ/mol, 10% of their mean size", "signs": "agree"}, "of_which_zero_point_kJ_mol": -14.4, "reaction_entropy_at_298_K_J_mol_K": -44.1, "ωB97M-V_reaction_free_energy_at_1_bar_kJ_mol": {"100 °C": -116.1, "200 °C": -110.9, "300 °C": -105.9, "400 °C": -101.0}, "paths": [{"whole_spin": "singlet", "tries": 176, "path": "The lowest found. A lower one may exist.", "stages": [{"saddle_between": "the reactants' complex and the products' complex, by descents on the potential, whose saddle is like this one", "imaginary_mode_cm-1": "1237i", "enthalpy_over_the_free_reactants_at_298_K_kJ_mol": {"ωB97M-V": -37.3, "PW6B95-D3(BJ)": -38.1, "PBE0-D3(BJ)": -45.2, "r²SCAN-D4": -57.7, "CCSD(T)": -35.4, "range": "22.3 kJ/mol, 52% of their mean size", "signs": "agree"}, "of_which_zero_point_kJ_mol": -2.0, "entropy_at_298_K_J_mol_K": -182.0, "parting": ["Al–H 1.81 Å, order 0.51", "H–O 1.23 Å, order 0.38"], "forming": ["Al–O 1.87 Å, order 0.66", "H–H 1.06 Å, order 0.43"], "other_bonds_between_the_two": ["Al–H 1.81 Å, order 0.21"], "charge_on_the_first_reactants_atoms_e": -0.02, "structure_Å": "Al 0.00 0.00 0.00; C 0.61 1.28 -1.33; H -0.09 2.14 -1.40; H 1.60 1.69 -1.09; H 0.67 0.83 -2.34; C -0.15 0.40 1.91; H -0.76 1.30 2.09; H 0.85 0.62 2.33; H -0.58 -0.43 2.50; H 0.80 -1.60 -0.23; C -3.39 -0.56 0.38; H -2.92 0.27 0.93; H -4.24 -0.92 0.98; H -3.78 -0.17 -0.57; C -2.40 -1.68 0.13; H -2.01 -2.04 1.10; C -3.02 -2.86 -0.62; H -3.84 -3.30 -0.04; H -3.41 -2.52 -1.59; H -2.27 -3.64 -0.80; O -1.31 -1.17 -0.64; H -0.22 -1.72 -0.50"}], "lowest_complexes_found": [{"what": "the reactants' complex", "enthalpy_over_the_free_reactants_at_298_K_kJ_mol": {"ωB97M-V": -89.7, "PW6B95-D3(BJ)": -87.6, "PBE0-D3(BJ)": -87.8, "r²SCAN-D4": -91.5, "range": "3.9 kJ/mol, 4% of their mean size", "signs": "agree"}, "entropy_at_298_K_J_mol_K": -174.6, "parting": ["Al–H 1.61 Å, order 0.94", "H–O 0.97 Å, order 0.94"], "forming": ["Al–O 1.99 Å, order 0.42", "H–H 2.70 Å, order 0.00"], "charge_on_the_first_reactants_atoms_e": -0.31}]}], "rates": {"°C": [100, 200, 300, 400], "log10_rate_constant_cm3_per_molecule_and_s": {"ωB97M-V": [-10.8, -11.7, -12.3, -12.7], "PW6B95-D3(BJ)": [-10.7, -11.6, -12.2, -12.7], "PBE0-D3(BJ)": [-9.8, -10.9, -11.6, -12.1], "r²SCAN-D4": [-9.4, -9.7, -10.5, -11.1], "CCSD(T)": [-11.0, -11.9, -12.5, -12.9], "range": [1.6, 2.2, 2.0, 1.8]}, "ωB97M-V_log10_chance_per_collision": [-1.4, -2.4, -3.0, -3.5], "ωB97M-V_limited_at_300_°C_by": "a saddle", "ωB97M-V_tunnelling_factor_at_the_highest_saddle": [1.0, 1.0, 1.0, 1.0]}, "doubts": ["Some of these results are doubtful; see the notes after them."], "notes_on_the_results": {"doubts": ["Its highest saddle lies below the free reactants in electronic energy, where transition-state theory overstates the rate. No barrier was sought on the way into the complex before it."]}, "run_times": ["search over shapes, conformers and spins, with the learned potential OrbMol-v2, 4 runs (2 to 20 atoms): 12 to 70 s each on 4 vCPUs (AMD EPYC, Intel Xeon).", "ωB97X-D3(BJ) relaxations and vibrations, and single points in four functionals, in PySCF, 3 runs (2 to 12 atoms): 8 to 201 s each on 4 vCPUs (AMD EPYC).", "ωB97X-D3(BJ) relaxations and vibrations, and single points in four functionals, in PySCF (20 atoms): 726 s on 8 vCPUs (AMD EPYC).", "search for a reaction's path, with the learned potential OrbMol-v2, 2 runs (22 atoms): 673 to 688 s each on 16 vCPUs (AMD EPYC).", "ωB97X-D3(BJ) saddle search and vibrations, and single points in four functionals, in PySCF (22 atoms): 1,125 s on 8 vCPUs (AMD EPYC).", "ωB97X-D3(BJ) relaxation of a complex, its vibrations, and single points in four functionals, in PySCF (22 atoms): 853 s on 8 vCPUs (AMD EPYC).", "CCSD(T) in a triple-zeta basis, and MP2 in that and a quadruple-zeta one, in PySCF (22 atoms): 2,307 s on 32 vCPUs (AMD EPYC).", "CCSD(T) in a triple-zeta basis, and MP2 in that and a quadruple-zeta one, in PySCF, 2 runs (2 to 10 atoms): 4 to 158 s each on 4 vCPUs (AMD EPYC).", "CCSD(T) in a triple-zeta basis, and MP2 in that and a quadruple-zeta one, in PySCF (12 atoms): 253 s on 8 vCPUs (Intel Xeon).", "CCSD(T) in a triple-zeta basis, and MP2 in that and a quadruple-zeta one, in PySCF (20 atoms): 2,099 s on 16 vCPUs (Intel Xeon)."]}